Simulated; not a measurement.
{"material": "P4₂/mnm MgF₂(110) on Pnma YCuS₂(100)", "family": "junctions of semiconductors and insulators", "design": {"substrate": "YCuS2", "film": "MgF2", "fit": 1}, "method": "One abrupt interface between two stoichiometric slabs in vacuum, at 0 K, with the film strained to the substrate. Indices are on the axes of each space group's standard setting. Each crystal was relaxed beforehand in r²SCAN+rVV10 in VASP. The learned potential PET-MAD ranked its faces and endings, and with D3 chose the arrangement, and but for magnetic metals and some other magnets set the film's thinning and inner displacements and each slab's far face, which DFT holds as they are. r²SCAN+rVV10 in our DFT code (PAW, 480 eV, dipole correction) relaxed up to 6 Å on each side of the interface, and the same atoms of each slab alone, for up to three pairs of endings. The values are those of the pair with the highest work of separation less the cost of its two cuts, which is the potential's less what the bare slabs gain in DFT. Band edges are those of the unstrained bulk crystals in HSE06, plus any spin–orbit shift from r²SCAN in VASP, lined up by the atoms' potentials in each slab's middle, and followed to the interface along any field there.", "check_against_measurements": {"summary": "The valence offsets were compared with published measurements on 103 pairs, whatever face was measured, and the conduction offsets on 40, many of them derived from measured gaps. They were 0.91 and 0.93 eV off (root mean square). Half of the valence offsets were within 0.38 eV, but 19 missed by over 1 eV, and the worst by 3.9 eV. Sorted afterwards, those with a face that is said to be made neutral by a partly filled plane, or with a warning of a field, did no better than predicting no change, and those with a gap of over 6 eV were about 1.2 eV off. The work and the dipole are unchecked. About a fifth of the library was added after this comparison: most of its magnets, ordered alloys and semimetals, every crystal of over 24 atoms, and those with Pr, Nd or a noble gas.", "properties": {"valence offset": {"bar": "missed, with a mean error in a change of 0.92 eV, against a bar of 0.35 and 1.76 for predicting no change", "least_change_taken_as_resolved": "0.95 eV"}, "conduction offset": {"bar": "missed, with a mean error in a change of 0.70 eV, against a bar of 0.35 and 1.42 for predicting no change", "least_change_taken_as_resolved": "0.95 eV"}}}, "warnings": ["Nothing tests how far the two crystals would react in time, or whether this interface could be grown. Other faces, endings or oxygen contents can give very different values."], "substrate": {"formula": "YCuS2", "space_group": "Pnma", "lattice_lengths_A": [13.398, 3.93, 6.229], "face": "(100)", "cells_in_the_ending": 1, "outer_planes_before_relaxing": "S, Y at 0.9 Å, CuS at 2.2 Å", "on_the_relaxed_bare_face": "each element's outermost atom lies at a depth of 0.0 Å for S, 1.0 Å for Y and 2.1 Å for Cu", "hse06_gap_eV": 2.65, "r2scan_rvv10_gap_without_spin_orbit_coupling_eV": 1.89, "spin_orbit_coupling_included": true, "bare_ionisation_energy_eV": 6.23, "bare_electron_affinity_eV": 3.57}, "film": {"formula": "MgF2", "space_group": "P4_2/mnm", "lattice_lengths_A": [4.586, 4.586, 3.027], "face": "(110)", "cells_in_the_ending": 1, "outer_planes_before_relaxing": "F, Mg₂F₂ at 1.3 Å, F at 2.6 Å", "on_the_relaxed_bare_face": "each element's outermost atom lies at a depth of 0.0 Å for F and 1.1 Å for Mg", "note": "The lattice lengths are the unstrained crystal's, and the bare levels the strained film's.", "hse06_gap_eV": 9.63, "r2scan_rvv10_gap_without_spin_orbit_coupling_eV": 8.14, "spin_orbit_coupling_included": false, "bare_ionisation_energy_eV": 11.61, "bare_electron_affinity_eV": 1.98}, "fit": "4 cells of MgF₂(110) on 3 of YCuS₂(100), with [1-10] along [001], in 73.4 Å² and 216 atoms; the film is strained by −2.6% and −4.0% in the plane and +1.2% along its normal", "values": {"valence_offset_eV": -5.4, "conduction_offset_eV": 1.58, "work_of_separation_J_per_m2": 1.15, "shortest_distance_across_A": 2.32, "interface_dipole_eV": -0.01, "alignment": "straddling (type I), with the lower conduction edge in YCuS₂ and the higher valence edge in YCuS₂"}, "standard_errors": {}, "definitions": {"valence_offset_eV": "The film's valence edge less the substrate's.", "conduction_offset_eV": "The film's conduction edge less the substrate's.", "work_of_separation_J_per_m2": "The energy to part the interface into two relaxed slabs, with the film still strained.", "shortest_distance_across_A": "The shortest distance between an atom of the substrate and one of the film.", "interface_dipole_eV": "How far joining raises the film's levels against the substrate's, from where a common vacuum level puts them."}, "search": ["the learned potential PET-MAD, with D3's dispersion, relaxed 32 placings, and has a work of separation of 1.23 J/m² for this one", "YCuS₂ ends, before relaxing and in one cell of its face, in S, Y at 0.9 Å, CuS at 2.2 Å", "MgF₂ ends, before relaxing and in one cell of its face, in F, Mg₂F₂ at 1.3 Å, F at 2.6 Å"], "other_endings": [], "bonding": "shortest distance across 2.32 Å (F–Y, the film's atom first); contacts within 1.17 times their covalent radii and 0.7 Å of both atoms' shortest: F–Y 5.4 per nm² at 2.32–2.40 Å, Mg–S 2.7 per nm² at 2.54 Å", "structure": {"cell_A": [[0.0, 6.229, 0.0], [-11.79, 0.0, 0.0], [0.0, 0.0, 53.76]], "symbols": "S Y Cu S S Cu Y S S Y Cu S S Cu Y S S Y Cu S S Cu Y S S Y Cu S S Cu Y S S Y Cu S S Cu Y S S Y Cu S S Cu Y S S Y Cu S S Cu Y S S Y Cu S S Cu Y S S Y Cu S S Cu Y S F Mg Mg F F F F Mg Mg F F F F Mg Mg F F F F Mg Mg F F F F Mg Mg F F F F Mg Mg F F F F Mg Mg F F F F Mg Mg F F F F Mg Mg F F F F Mg Mg F F F F Mg Mg F F F F Mg Mg F F F F Mg Mg F F F F Mg Mg F F F F Mg Mg F F F F Mg Mg F F F F Mg Mg F F F F Mg Mg F F F F Mg Mg F F F F Mg Mg F F F F Mg Mg F F F F Mg Mg F F F F Mg Mg F F F F Mg Mg F F F", "substrate_atoms": 72, "positions_from_the_learned_potential_A": [[-4.91, 4.71, 7.34], [-6.87, 6.04, 8.4], [-4.9, 3.86, 9.45], [-4.91, 1.51, 9.55], [-6.88, 4.64, 10.66], [-6.88, 2.31, 10.67], [-4.91, 6.21, 11.88], [-6.88, 1.49, 12.81], [-4.91, 4.61, 14.04], [-6.88, 3.09, 14.99], [-4.91, 5.46, 16.16], [-4.91, 1.57, 16.26], [-6.88, 4.66, 17.29], [-6.88, 0.77, 17.4], [-4.91, 3.14, 18.57], [-6.88, 1.62, 19.51], [-4.91, 4.74, 20.74], [-6.89, 0.04, 21.7], [-4.91, 3.9, 22.86], [-4.91, 1.54, 22.93], [-6.87, 4.7, 24.0], [-6.89, 2.39, 23.98], [-4.91, 0.03, 25.24], [-6.92, 1.53, 26.07], [-0.98, 4.71, 7.34], [-2.94, 6.04, 8.4], [-0.97, 3.86, 9.45], [-0.98, 1.51, 9.55], [-2.95, 4.64, 10.66], [-2.95, 2.31, 10.67], [-0.98, 6.21, 11.88], [-2.95, 1.49, 12.81], [-0.98, 4.61, 14.04], [-2.95, 3.09, 14.99], [-0.98, 5.46, 16.16], [-0.98, 1.57, 16.26], [-2.95, 4.66, 17.29], [-2.95, 0.77, 17.4], [-0.98, 3.14, 18.57], [-2.95, 1.62, 19.51], [-0.98, 4.74, 20.74], [-2.95, 0.03, 21.67], [-1.0, 3.9, 22.86], [-0.99, 1.54, 22.93], [-2.95, 4.71, 23.99], [-2.95, 2.37, 24.01], [-0.99, 0.03, 25.24], [-2.95, 1.6, 26.15], [-8.84, 4.71, 7.34], [-10.8, 6.04, 8.4], [-8.83, 3.86, 9.45], [-8.84, 1.51, 9.55], [-10.81, 4.64, 10.66], [-10.81, 2.31, 10.67], [-8.84, 6.21, 11.88], [-10.81, 1.49, 12.81], [-8.84, 4.61, 14.04], [-10.81, 3.09, 14.99], [-8.84, 5.46, 16.16], [-8.84, 1.57, 16.26], [-10.81, 4.66, 17.29], [-10.81, 0.77, 17.4], [-8.84, 3.14, 18.57], [-10.81, 1.62, 19.51], [-8.84, 4.74, 20.74], [-10.79, 0.04, 21.7], [-8.86, 3.82, 22.83], [-8.84, 1.47, 23.0], [-10.81, 4.7, 24.0], [-10.81, 2.39, 23.98], [-8.84, 5.96, 25.57], [-10.76, 1.53, 26.07], [-1.47, 1.94, 46.42], [-1.47, 5.03, 44.92], [-2.94, 1.92, 45.24], [-2.94, 3.84, 45.16], [-2.94, 6.22, 45.19], [-1.47, 1.9, 43.8], [-1.47, 5.04, 43.03], [-1.47, 1.92, 41.82], [-2.94, 5.03, 41.71], [-2.94, 0.68, 41.77], [-2.94, 3.15, 41.78], [-1.47, 5.03, 40.44], [-1.47, 1.91, 39.77], [-1.47, 5.03, 38.47], [-2.94, 1.91, 38.47], [-2.94, 3.8, 38.47], [-2.94, 0.03, 38.47], [-1.47, 1.92, 37.16], [-1.47, 5.03, 36.49], [-1.47, 1.91, 35.19], [-2.94, 5.03, 35.19], [-2.94, 0.68, 35.19], [-2.94, 3.15, 35.19], [-1.47, 5.03, 33.88], [-1.47, 1.91, 33.21], [-1.47, 5.03, 31.89], [-2.94, 1.93, 31.93], [-2.94, 3.81, 31.92], [-2.94, 0.04, 31.82], [-1.46, 1.99, 30.62], [-1.46, 4.94, 29.87], [-1.5, 1.91, 28.69], [-2.95, 5.04, 28.55], [-2.94, 0.65, 28.87], [-2.94, 3.16, 28.59], [-1.41, 5.15, 27.21], [-4.42, 1.94, 46.42], [-4.42, 5.03, 44.92], [-5.89, 1.92, 45.24], [-5.89, 3.84, 45.16], [-5.89, 6.22, 45.19], [-4.42, 1.9, 43.8], [-4.42, 5.04, 43.03], [-4.42, 1.92, 41.82], [-5.89, 5.03, 41.71], [-5.89, 0.68, 41.77], [-5.89, 3.15, 41.78], [-4.42, 5.03, 40.44], [-4.42, 1.91, 39.77], [-4.42, 5.03, 38.47], [-5.89, 1.91, 38.47], [-5.89, 3.8, 38.47], [-5.89, 0.03, 38.47], [-4.42, 1.92, 37.16], [-4.42, 5.03, 36.49], [-4.42, 1.91, 35.19], [-5.89, 5.03, 35.19], [-5.89, 0.68, 35.19], [-5.89, 3.15, 35.19], [-4.42, 5.03, 33.88], [-4.42, 1.91, 33.21], [-4.42, 5.03, 31.89], [-5.9, 1.93, 31.92], [-5.89, 3.81, 31.93], [-5.89, 0.04, 31.84], [-4.42, 1.99, 30.62], [-4.43, 4.94, 29.87], [-4.39, 1.91, 28.69], [-5.92, 4.99, 28.59], [-5.84, 0.65, 28.74], [-5.85, 3.12, 28.48], [-4.48, 5.14, 27.21], [-7.36, 1.94, 46.42], [-7.36, 5.03, 44.92], [-8.84, 1.92, 45.24], [-8.84, 3.84, 45.16], [-8.84, 6.22, 45.19], [-7.37, 1.9, 43.8], [-7.37, 5.04, 43.03], [-7.37, 1.92, 41.82], [-8.84, 5.03, 41.71], [-8.84, 0.68, 41.77], [-8.84, 3.15, 41.78], [-7.37, 5.03, 40.44], [-7.37, 1.91, 39.77], [-7.36, 5.03, 38.47], [-8.84, 1.91, 38.47], [-8.84, 3.8, 38.47], [-8.84, 0.03, 38.47], [-7.37, 1.92, 37.16], [-7.37, 5.03, 36.49], [-7.36, 1.91, 35.19], [-8.84, 5.03, 35.19], [-8.84, 0.68, 35.19], [-8.84, 3.15, 35.19], [-7.37, 5.03, 33.88], [-7.37, 1.91, 33.21], [-7.36, 5.03, 31.93], [-8.84, 1.93, 31.9], [-8.84, 3.81, 31.91], [-8.84, 0.04, 31.83], [-7.36, 1.96, 30.56], [-7.34, 4.94, 29.93], [-7.34, 1.86, 28.57], [-8.84, 4.94, 28.73], [-8.84, 0.62, 28.62], [-8.84, 3.07, 28.49], [-7.49, 5.02, 27.29], [-10.31, 1.94, 46.42], [-10.31, 5.03, 44.92], [-11.79, 1.92, 45.24], [-11.79, 3.84, 45.16], [-11.78, 6.22, 45.19], [-10.31, 1.9, 43.8], [-10.31, 5.04, 43.03], [-10.31, 1.92, 41.82], [-11.79, 5.03, 41.71], [-11.79, 0.68, 41.77], [-11.79, 3.15, 41.78], [-10.31, 5.03, 40.44], [-10.31, 1.91, 39.77], [-10.31, 5.03, 38.47], [-11.79, 1.91, 38.47], [-11.79, 3.8, 38.47], [-11.79, 0.03, 38.47], [-10.31, 1.92, 37.16], [-10.31, 5.03, 36.49], [-10.31, 1.91, 35.19], [-11.79, 5.03, 35.19], [-11.79, 0.68, 35.19], [-11.79, 3.15, 35.19], [-10.31, 5.03, 33.88], [-10.31, 1.91, 33.21], [-10.32, 5.03, 31.93], [-11.78, 1.93, 31.92], [-11.78, 3.81, 31.93], [-11.79, 0.04, 31.84], [-10.32, 1.96, 30.56], [-10.34, 4.94, 29.93], [-10.34, 1.87, 28.57], [-11.76, 4.99, 28.59], [-0.05, 0.65, 28.74], [-0.04, 3.12, 28.48], [-10.19, 5.02, 27.29]], "relaxed_positions_A": [[-4.91, 4.71, 7.34], [-6.87, 6.04, 8.4], [-4.9, 3.86, 9.45], [-4.91, 1.51, 9.55], [-6.88, 4.64, 10.66], [-6.88, 2.31, 10.67], [-4.91, 6.21, 11.88], [-6.88, 1.49, 12.81], [-4.91, 4.61, 14.04], [-6.88, 3.09, 14.99], [-4.91, 5.46, 16.16], [-4.91, 1.57, 16.26], [-6.88, 4.66, 17.29], [-6.88, 0.77, 17.4], [-4.91, 3.14, 18.57], [-6.88, 1.62, 19.51], [-4.91, 4.74, 20.74], [-6.89, 0.04, 21.69], [-4.9, 3.91, 22.87], [-4.9, 1.57, 22.92], [-6.87, 4.72, 24.0], [-6.88, 2.4, 23.96], [-4.91, 0.07, 25.21], [-6.92, 1.57, 26.08], [-0.98, 4.71, 7.34], [-2.94, 6.04, 8.4], [-0.97, 3.86, 9.45], [-0.98, 1.51, 9.55], [-2.95, 4.64, 10.66], [-2.95, 2.31, 10.67], [-0.98, 6.21, 11.88], [-2.95, 1.49, 12.81], [-0.98, 4.61, 14.04], [-2.95, 3.09, 14.99], [-0.98, 5.46, 16.16], [-0.98, 1.57, 16.26], [-2.95, 4.66, 17.29], [-2.95, 0.77, 17.4], [-0.98, 3.14, 18.57], [-2.95, 1.62, 19.51], [-0.98, 4.74, 20.74], [-2.95, 0.02, 21.66], [-1.0, 3.91, 22.87], [-0.99, 1.57, 22.92], [-2.95, 4.73, 24.0], [-2.95, 2.39, 24.01], [-0.99, 0.07, 25.21], [-2.95, 1.63, 26.16], [-8.84, 4.71, 7.34], [-10.8, 6.04, 8.4], [-8.83, 3.86, 9.45], [-8.84, 1.51, 9.55], [-10.81, 4.64, 10.66], [-10.81, 2.31, 10.67], [-8.84, 6.21, 11.88], [-10.81, 1.49, 12.81], [-8.84, 4.61, 14.04], [-10.81, 3.09, 14.99], [-8.84, 5.46, 16.16], [-8.84, 1.57, 16.26], [-10.81, 4.66, 17.29], [-10.81, 0.77, 17.4], [-8.84, 3.14, 18.57], [-10.81, 1.62, 19.51], [-8.84, 4.74, 20.74], [-10.79, 0.04, 21.69], [-8.85, 3.82, 22.84], [-8.84, 1.47, 23.02], [-10.81, 4.72, 24.0], [-10.81, 2.4, 23.96], [-8.84, 6.01, 25.54], [-10.77, 1.57, 26.08], [-1.47, 1.95, 46.42], [-1.47, 5.04, 44.93], [-2.94, 1.93, 45.24], [-2.94, 3.85, 45.16], [-2.94, 6.23, 45.2], [-1.47, 1.92, 43.81], [-1.47, 5.05, 43.03], [-1.47, 1.93, 41.82], [-2.94, 5.05, 41.71], [-2.94, 0.69, 41.77], [-2.94, 3.17, 41.78], [-1.47, 5.04, 40.45], [-1.47, 1.93, 39.78], [-1.47, 5.04, 38.47], [-2.94, 1.93, 38.47], [-2.94, 3.81, 38.47], [-2.94, 0.05, 38.47], [-1.47, 1.93, 37.16], [-1.47, 5.04, 36.5], [-1.47, 1.93, 35.19], [-2.94, 5.04, 35.19], [-2.94, 0.7, 35.19], [-2.94, 3.16, 35.19], [-1.47, 5.04, 33.88], [-1.47, 1.93, 33.21], [-1.47, 5.05, 31.87], [-2.94, 1.94, 31.91], [-2.94, 3.82, 31.93], [-2.94, 0.06, 31.84], [-1.46, 2.01, 30.62], [-1.46, 4.96, 29.87], [-1.5, 1.92, 28.65], [-2.95, 5.06, 28.52], [-2.94, 0.67, 28.89], [-2.94, 3.19, 28.61], [-1.4, 5.17, 27.2], [-4.42, 1.95, 46.42], [-4.42, 5.04, 44.93], [-5.89, 1.93, 45.24], [-5.89, 3.85, 45.16], [-5.89, 6.23, 45.2], [-4.42, 1.92, 43.81], [-4.42, 5.05, 43.03], [-4.42, 1.93, 41.82], [-5.89, 5.05, 41.71], [-5.89, 0.69, 41.77], [-5.89, 3.17, 41.78], [-4.42, 5.04, 40.45], [-4.42, 1.93, 39.78], [-4.42, 5.04, 38.47], [-5.89, 1.93, 38.47], [-5.89, 3.81, 38.47], [-5.89, 0.05, 38.47], [-4.42, 1.93, 37.16], [-4.42, 5.04, 36.5], [-4.42, 1.93, 35.19], [-5.89, 5.04, 35.19], [-5.89, 0.7, 35.19], [-5.89, 3.16, 35.19], [-4.42, 5.04, 33.88], [-4.42, 1.93, 33.21], [-4.42, 5.05, 31.87], [-5.9, 1.94, 31.9], [-5.89, 3.82, 31.95], [-5.89, 0.06, 31.86], [-4.43, 2.01, 30.62], [-4.43, 4.96, 29.87], [-4.39, 1.92, 28.65], [-5.93, 5.02, 28.56], [-5.84, 0.67, 28.76], [-5.85, 3.14, 28.5], [-4.49, 5.17, 27.2], [-7.36, 1.95, 46.42], [-7.36, 5.04, 44.93], [-8.84, 1.93, 45.24], [-8.84, 3.85, 45.16], [-8.84, 6.23, 45.2], [-7.37, 1.92, 43.81], [-7.37, 5.05, 43.03], [-7.37, 1.93, 41.82], [-8.84, 5.05, 41.71], [-8.84, 0.69, 41.77], [-8.84, 3.17, 41.78], [-7.37, 5.04, 40.45], [-7.37, 1.93, 39.78], [-7.37, 5.04, 38.47], [-8.84, 1.93, 38.47], [-8.84, 3.81, 38.47], [-8.84, 0.05, 38.47], [-7.37, 1.93, 37.16], [-7.37, 5.04, 36.5], [-7.37, 1.93, 35.19], [-8.84, 5.04, 35.19], [-8.84, 0.7, 35.19], [-8.84, 3.16, 35.19], [-7.37, 5.04, 33.88], [-7.37, 1.93, 33.21], [-7.36, 5.05, 31.92], [-8.84, 1.94, 31.89], [-8.84, 3.82, 31.92], [-8.84, 0.05, 31.85], [-7.36, 1.97, 30.57], [-7.34, 4.96, 29.93], [-7.34, 1.89, 28.56], [-8.84, 4.96, 28.72], [-8.84, 0.64, 28.64], [-8.84, 3.09, 28.54], [-7.5, 5.05, 27.28], [-10.31, 1.95, 46.42], [-10.31, 5.04, 44.93], [-11.79, 1.93, 45.24], [-11.79, 3.85, 45.16], [-11.79, 6.23, 45.2], [-10.31, 1.92, 43.81], [-10.31, 5.05, 43.03], [-10.31, 1.93, 41.82], [-11.79, 5.05, 41.71], [-11.79, 0.69, 41.77], [-11.79, 3.17, 41.78], [-10.31, 5.04, 40.45], [-10.31, 1.93, 39.78], [-10.31, 5.04, 38.47], [-11.79, 1.93, 38.47], [-11.79, 3.81, 38.47], [-11.79, 0.05, 38.47], [-10.31, 1.93, 37.16], [-10.31, 5.04, 36.5], [-10.31, 1.93, 35.19], [-11.79, 5.04, 35.19], [-11.79, 0.7, 35.19], [-11.79, 3.16, 35.19], [-10.31, 5.04, 33.88], [-10.31, 1.93, 33.21], [-10.32, 5.05, 31.92], [-11.78, 1.94, 31.9], [-11.79, 3.82, 31.95], [-11.79, 0.06, 31.86], [-10.32, 1.97, 30.57], [-10.34, 4.96, 29.93], [-10.34, 1.89, 28.56], [-11.75, 5.02, 28.56], [-0.05, 0.67, 28.76], [-0.04, 3.14, 28.5], [-10.18, 5.05, 27.28]], "largest_force_eV_per_A": 0.025}, "notes_on_the_results": {"warnings": ["In the slab of MgF₂, the elements' potentials have shifted from the bulk's by amounts that differ by 0.29 eV, and their mean places its edges."]}, "run_times": ["structure search with the learned potential PET-MAD and D3 (216 atoms): 341 s on 16 vCPUs (Intel Xeon).", "r²SCAN+rVV10 potentials and edges of a bulk crystal in our DFT code, 2 runs (6 to 16 atoms): 3 to 5 s each on 16 vCPUs (AMD EPYC).", "HSE06 band edges of a bulk crystal in our DFT code, 2 runs (6 to 16 atoms): 5 to 10 s each on 16 vCPUs (AMD EPYC, Intel Xeon).", "r²SCAN+rVV10 relaxation of a slab in our DFT code, 3 runs (72 to 216 atoms): 71 to 872 s each on 16 vCPUs (AMD EPYC).", "r²SCAN+rVV10 single point of a slab in our DFT code, 3 runs (72 to 216 atoms): 20 to 380 s each on 16 vCPUs (AMD EPYC, Intel Xeon)."]}